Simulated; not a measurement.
{"formula": "WNi2Rh", "space_group": "Pnma", "property": "orbital make-up of the electronic states", "method": {"name": "r²SCAN, with Löwdin's projections of the states", "program": "our DFT code", "known_error": "In our tests on 61 crystals, our DFT code and VASP agreed within 0.05 eV on a centre and 1 point on a share nine times in ten, but another choice of orbitals often changes a share by 10 to 60% of itself, and typically moves a centre by 0.1 eV, or by 0.3 for an early metal's d and 0.7 for a metal's p."}, "notes": ["Our DFT code projects the states on free atoms' orbitals, made orthogonal by Löwdin's method, and our own script averages over energy, so counts and shares are approximate.", "A shell's centre is the mean energy of the middle 80% of its filled states, over all its element's atoms, and its marks are the means around their 10% and 90% points. Its count includes its share of the bonds, so a formally empty shell has one too.", "Energies are from the Fermi level, and states are counted down to −12 eV, or −17 for W 5d. A shell may have gaps between its marks, so its centre is a mean and needn't be a level. Weight in a distant band can pull a mark far out, and the centre too.", "Densities of states are of both spins, and are converged to about 5%, except beside narrow peaks and in dips. Those at the Fermi level are averaged over about 0.1 eV, so beside a steep edge they take in its tail.", "The rest of the states lies in shells that aren't named, such as most elements' outer s, or in no orbital, as between the atoms. Most metals' empty p shells aren't projected on, so their neighbours' counts and shares take in part of that weight.", "These states are calculated without spin–orbit coupling, which would split W 5d."], "values": {"filled_shells": {"W 5d": {"electrons_per_atom": 4.9, "centre_eV": -3.53, "lower_mark_eV": -5.8, "upper_mark_eV": -1.0}, "Ni 3d": {"electrons_per_atom": 8.8, "centre_eV": -2.26, "lower_mark_eV": -4.4, "upper_mark_eV": -0.8}, "Rh 4d": {"electrons_per_atom": 8.3, "centre_eV": -3.48, "lower_mark_eV": -5.6, "upper_mark_eV": -1.0}}, "states_at_the_fermi_level_per_eV_per_atom": 0.63, "mean_states_per_eV_per_atom_in_ranges_from_the_fermi_level": {"−1.5 to 0 eV": 1.22, "−0.3 to 0 eV": 0.68, "0 to 0.3 eV": 0.55, "0 to 1.5 eV": 0.7}, "shares_at_the_fermi_level_percent": {"Ni 3d": 42, "W 5d": 25, "Rh 4d": 19, "the rest": 13}, "states_at_the_fermi_level_per_eV_per_atom_of_its_element": {"W 5d": 0.64, "Ni 3d": 0.53, "Rh 4d": 0.48}}, "structure": {"cell": {"a": 9.139, "b": 4.222, "c": 5.173}, "sites": [["W", "4c", 0.0774, 0.25, 0.2462], ["Ni", "4c", 0.0811, 0.25, 0.7582], ["Ni", "4c", 0.3367, 0.25, 0.4972], ["Rh", "4c", 0.331, 0.25, 0.9998]], "relaxed_in": "r²SCAN", "starting_structure": "a guess, made by putting other elements into another crystal's structure, and relaxing or resizing it with learned potentials"}, "ground_state": {"method": "r²SCAN", "program": "our DFT code", "energy_above_hull_meV_per_atom": 0, "magnetic_order": "none"}, "notes_on_the_results": {"notes": ["Within 1.5 eV of the Fermi level the density of states, per eV and atom and averaged over about 0.1 eV, is highest (2.09) at −1.40 eV. Within 1.5 eV of the Fermi level it is lowest (0.49) at +1.00 eV."]}, "run_times": {"this_property": ["Our DFT code, r²SCAN single point with density of states (16 atoms, 252 k-points, 1,664-point k-mesh for the density of states): 59 s on 16 vCPUs (AMD EPYC)."]}}